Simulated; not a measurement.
{"material": "Ia-3 Dy₂O₃(110) on P4/nmm Ba₂OTe(001)", "family": "junctions of semiconductors and insulators", "design": {"substrate": "Ba2OTe", "film": "Dy2O3", "fit": 1}, "method": "One abrupt interface between two stoichiometric slabs in vacuum, at 0 K, with the film strained to the substrate. Indices are on the axes of each space group's standard setting. Each crystal was relaxed beforehand in r²SCAN+rVV10 in VASP. The learned potential PET-MAD ranked its faces and endings, and with D3 chose the arrangement, and but for magnetic metals and some other magnets set the film's thinning and inner displacements and each slab's far face, which DFT holds as they are. r²SCAN+rVV10 in our DFT code (PAW, 480 eV, dipole correction) relaxed up to 6 Å on each side of the interface, and the same atoms of each slab alone, for up to three pairs of endings. The values are those of the pair with the highest work of separation less the cost of its two cuts, which is the potential's less what the bare slabs gain in DFT. Band edges are those of the unstrained bulk crystals in HSE06, plus any spin–orbit shift from r²SCAN in VASP, lined up by the atoms' potentials in each slab's middle, and followed to the interface along any field there.", "check_against_measurements": {"summary": "The valence offsets were compared with published measurements on 103 pairs, whatever face was measured, and the conduction offsets on 40, many of them derived from measured gaps. They were 0.91 and 0.93 eV off (root mean square). Half of the valence offsets were within 0.38 eV, but 19 missed by over 1 eV, and the worst by 3.9 eV. Sorted afterwards, those with a face that is said to be made neutral by a partly filled plane, or with a warning of a field, did no better than predicting no change, and those with a gap of over 6 eV were about 1.2 eV off. The work and the dipole are unchecked. About a fifth of the library was added after this comparison: most of its magnets, ordered alloys and semimetals, every crystal of over 24 atoms, and those with Pr, Nd or a noble gas.", "properties": {"valence offset": {"bar": "missed, with a mean error in a change of 0.92 eV, against a bar of 0.35 and 1.76 for predicting no change", "least_change_taken_as_resolved": "0.95 eV"}, "conduction offset": {"bar": "missed, with a mean error in a change of 0.70 eV, against a bar of 0.35 and 1.42 for predicting no change", "least_change_taken_as_resolved": "0.95 eV"}}}, "known_limit": "Where our DFT code holds a lanthanide's 4f shell in the core, it uses pslibrary's PAW files with an added f projector. That projector was set by agreement with VASP, so a repeat in VASP isn't wholly independent.", "warnings": ["The 4f electrons of Dy are held in the core, as for a trivalent atom, by pslibrary's PAW files with an added f projector that was set by agreement with VASP.", "Only those faces of Dy₂O₃ that have small cells were tried, so it may have one of lower energy.", "Nothing tests how far the two crystals would react in time, or whether this interface could be grown. Other faces, endings or oxygen contents can give very different values."], "substrate": {"formula": "Ba2OTe", "space_group": "P4/nmm", "lattice_lengths_A": [5.042, 5.042, 9.982], "face": "(001)", "cells_in_the_ending": 1, "outer_planes_before_relaxing": "Ba, Te at 0.4 Å, O at 2.4 Å", "on_the_relaxed_bare_face": "each element's outermost atom lies at a depth of 0.0 Å for Ba, 0.3 Å for Te and 2.4 Å for O", "hse06_gap_eV": 2.42, "r2scan_rvv10_gap_without_spin_orbit_coupling_eV": 2.1, "spin_orbit_coupling_included": true, "bare_ionisation_energy_eV": 4.45, "bare_electron_affinity_eV": 2.03}, "film": {"formula": "Dy2O3", "space_group": "Ia-3", "lattice_lengths_A": [10.57, 10.57, 10.57], "face": "(110)", "cells_in_the_ending": 1, "outer_planes_before_relaxing": "Dy₃O₃, DyO₃ at 0.4 Å, DyO₃ at 1.9 Å, Dy₃O₂ at 2.2 Å", "on_the_relaxed_bare_face": "each element's outermost atom lies at a depth of 0.0 Å for O and 0.0 Å for Dy", "note": "The lattice lengths are the unstrained crystal's, and the bare levels the strained film's.", "hse06_gap_eV": 5.49, "r2scan_rvv10_gap_without_spin_orbit_coupling_eV": 4.43, "spin_orbit_coupling_included": true, "bare_ionisation_energy_eV": 5.76, "bare_electron_affinity_eV": 0.27}, "fit": "2 cells of Dy₂O₃(110) on 6 of Ba₂OTe(001), with [001] along [100], in 152.5 Å² and 296 atoms; the film is strained by +1.2% and −4.6% in the plane and +1.9% along its normal", "values": {"valence_offset_eV": -1.77, "conduction_offset_eV": 1.31, "work_of_separation_J_per_m2": 0.88, "shortest_distance_across_A": 2.62, "interface_dipole_eV": -0.45, "alignment": "straddling (type I), with the lower conduction edge in Ba₂OTe and the higher valence edge in Ba₂OTe"}, "standard_errors": {"work_of_separation_J_per_m2": 0.02, "valence_offset_eV": 0.03, "conduction_offset_eV": 0.03, "interface_dipole_eV": 0.08, "shortest_distance_across_A": 0.02}, "definitions": {"valence_offset_eV": "The film's valence edge less the substrate's.", "conduction_offset_eV": "The film's conduction edge less the substrate's.", "work_of_separation_J_per_m2": "The energy to part the interface into two relaxed slabs, with the film still strained.", "shortest_distance_across_A": "The shortest distance between an atom of the substrate and one of the film.", "interface_dipole_eV": "How far joining raises the film's levels against the substrate's, from where a common vacuum level puts them.", "standard_errors": "Rough allowances for tied endings, a field in a slab, charge in r²SCAN's bands or a semimetal's gap on the k-mesh. They aren't statistical, and leave out the method's own error."}, "search": ["the learned potential PET-MAD, with D3's dispersion, relaxed 32 placings of 2 pairs of endings, and has a work of separation of 0.89 J/m² for this one", "Ba₂OTe ends, before relaxing and in one cell of its face, in Ba, Te at 0.4 Å, O at 2.4 Å", "Dy₂O₃ ends, before relaxing and in one cell of its face, in Dy₃O₃, DyO₃ at 0.4 Å, DyO₃ at 1.9 Å, Dy₃O₂ at 2.2 Å", "the potential has no spin, and was given Y in place of Dy"], "other_endings": ["in the same DFT with Dy₂O₃ ending in DyO₃, Dy₃O₂ at 0.4 Å, O at 0.6 Å, Dy₃O₃ at 2.1 Å, which ranks 0.03 J/m² behind: valence offset −1.82 eV, conduction offset +1.25 eV, dipole −0.29 eV and work of separation 0.85 J/m², with a bare ionisation energy of 5.97 eV for Dy₂O₃ and O–Ba nearest across (its joined cell's furthest atom, of O, moved 0.53 Å)", "another pair of endings ties with the first, in this ranking or in the potential's alone, so its values could have come first"], "bonding": "shortest distance across 2.62 Å (O–Ba, the film's atom first); contacts within 1.17 times their covalent radii and 0.7 Å of both atoms' shortest: O–Ba 5.9 per nm² at 2.62–3.10 Å, Dy–Te 5.2 per nm² at 3.05–3.69 Å, Dy–Ba 1.3 per nm² at 3.56–3.62 Å", "structure": {"cell_A": [[10.083, 0.0, 0.0], [0.0, 15.125, 0.0], [0.0, 0.0, 50.4]], "symbols": "Ba Te O Ba Ba O Te Ba Ba Te O Ba Ba O Te Ba Ba Te O Ba Ba O Te Ba Ba Te O Ba Ba O Te Ba Ba Te O Ba Ba O Te Ba Ba Te O Ba Ba O Te Ba Ba Te O Ba Ba O Te Ba Ba Te O Ba Ba O Te Ba Ba Te O Ba Ba O Te Ba Ba Te O Ba Ba O Te Ba Ba Te O Ba Ba O Te Ba Ba Te O Ba Ba O Te Ba O Dy O O Dy Dy O O Dy O Dy O O O Dy Dy O O O Dy O Dy O O Dy Dy O O Dy O Dy O O O Dy Dy O O O Dy O Dy O O Dy Dy O O Dy O Dy O O O Dy Dy O O O Dy O Dy O O Dy Dy O O Dy O Dy O O O Dy Dy O O O Dy O Dy O O Dy Dy O O Dy O Dy O O O Dy Dy O O O Dy O Dy O O Dy Dy O O Dy O Dy O O O Dy Dy O O O Dy O Dy O O Dy Dy O O Dy O Dy O O O Dy Dy O O O Dy O Dy O O Dy Dy O O Dy O Dy O O O Dy Dy O O O Dy O Dy O O Dy Dy O O Dy O Dy O O O Dy Dy O O O Dy O Dy O O Dy Dy O O Dy O Dy O O O Dy Dy O O O Dy", "substrate_atoms": 96, "positions_from_the_learned_potential_A": [[0.0, 2.52, 6.93], [2.52, 0.0, 7.26], [0.0, 2.53, 9.31], [10.08, 15.13, 10.22], [2.51, 2.52, 10.22], [2.52, 0.0, 11.1], [0.0, 2.52, 13.18], [2.52, 0.0, 13.54], [0.0, 2.52, 16.85], [2.52, 0.0, 17.2], [0.0, 2.52, 19.29], [0.02, 0.01, 20.15], [2.52, 2.5, 20.17], [2.52, 0.03, 21.05], [9.99, 2.49, 22.91], [2.46, 0.04, 23.6], [0.0, 7.57, 6.93], [2.52, 5.04, 7.26], [0.0, 7.57, 9.31], [10.08, 5.04, 10.22], [2.51, 7.56, 10.22], [2.52, 5.04, 11.1], [0.0, 7.56, 13.18], [2.52, 5.04, 13.54], [0.0, 7.56, 16.85], [2.52, 5.04, 17.2], [0.0, 7.56, 19.29], [0.01, 5.02, 20.2], [2.53, 7.53, 20.24], [2.55, 5.0, 21.13], [0.06, 7.51, 23.37], [2.64, 4.81, 23.64], [0.0, 12.61, 6.93], [2.52, 10.09, 7.26], [0.0, 12.61, 9.31], [10.08, 10.08, 10.22], [2.51, 12.6, 10.22], [2.52, 10.08, 11.1], [0.0, 12.6, 13.18], [2.52, 10.08, 13.54], [0.0, 12.6, 16.85], [2.52, 10.08, 17.2], [0.0, 12.6, 19.29], [10.06, 10.1, 20.17], [2.51, 12.65, 20.15], [2.5, 10.09, 21.08], [0.08, 12.72, 23.01], [2.47, 10.19, 23.47], [5.05, 2.52, 6.93], [7.56, 0.0, 7.26], [5.05, 2.53, 9.31], [5.04, 15.13, 10.22], [7.56, 2.52, 10.22], [7.56, 0.0, 11.1], [5.04, 2.52, 13.18], [7.56, 0.0, 13.54], [5.04, 2.52, 16.85], [7.56, 0.0, 17.2], [5.04, 2.52, 19.29], [5.02, 0.0, 20.12], [7.57, 2.49, 20.11], [7.58, 15.1, 20.92], [5.08, 2.36, 22.99], [7.55, 15.06, 23.39], [5.05, 7.57, 6.93], [7.56, 5.04, 7.26], [5.05, 7.57, 9.31], [5.04, 5.04, 10.22], [7.56, 7.56, 10.22], [7.56, 5.04, 11.1], [5.04, 7.56, 13.18], [7.56, 5.04, 13.54], [5.04, 7.56, 16.85], [7.56, 5.04, 17.2], [5.04, 7.56, 19.29], [5.04, 5.04, 20.16], [7.55, 7.59, 20.26], [7.56, 5.04, 21.09], [5.09, 7.59, 23.1], [7.45, 4.89, 23.48], [5.05, 12.61, 6.93], [7.56, 10.09, 7.26], [5.05, 12.61, 9.31], [5.04, 10.08, 10.22], [7.56, 12.6, 10.22], [7.56, 10.08, 11.1], [5.04, 12.6, 13.18], [7.56, 10.08, 13.54], [5.04, 12.6, 16.85], [7.56, 10.08, 17.2], [5.04, 12.6, 19.29], [5.05, 10.09, 20.18], [7.57, 12.61, 20.11], [7.58, 10.13, 21.12], [5.0, 12.69, 22.87], [7.51, 10.38, 23.66], [8.81, 13.33, 43.47], [7.56, 3.42, 43.3], [8.99, 1.78, 43.42], [3.16, 2.02, 43.22], [7.55, 15.08, 43.13], [2.62, 15.09, 43.05], [1.77, 13.07, 43.18], [1.03, 5.83, 42.94], [7.55, 11.65, 42.93], [6.24, 1.85, 42.88], [0.04, 13.43, 41.71], [3.97, 14.92, 41.42], [8.48, 3.81, 41.42], [1.24, 0.25, 41.44], [9.77, 1.87, 41.35], [9.71, 9.49, 41.37], [1.19, 3.49, 41.18], [8.5, 15.04, 41.19], [8.98, 11.59, 41.2], [0.0, 5.42, 41.07], [1.17, 9.53, 39.72], [2.49, 14.88, 39.61], [1.01, 13.08, 39.64], [6.58, 13.37, 39.46], [7.54, 11.35, 39.39], [7.53, 3.76, 39.38], [3.43, 1.75, 39.33], [9.02, 2.01, 39.19], [7.55, 0.23, 39.18], [8.83, 5.59, 39.08], [10.05, 9.69, 37.74], [1.03, 3.56, 37.63], [1.55, 0.07, 37.63], [8.83, 11.65, 37.58], [0.3, 13.23, 37.49], [0.3, 5.67, 37.49], [8.83, 14.81, 37.41], [1.55, 11.26, 37.36], [6.07, 0.21, 37.35], [10.05, 1.65, 37.25], [3.79, 13.31, 35.9], [2.49, 3.55, 35.83], [9.0, 9.31, 35.81], [8.48, 2.02, 35.67], [2.49, 15.12, 35.59], [7.53, 15.12, 35.59], [6.58, 13.09, 35.51], [1.02, 13.37, 35.37], [2.49, 11.57, 35.35], [1.19, 1.81, 35.28], [10.05, 5.91, 33.93], [8.99, 14.9, 33.83], [8.48, 11.42, 33.82], [6.23, 0.3, 33.77], [9.72, 9.45, 33.68], [9.73, 1.88, 33.68], [1.19, 11.03, 33.6], [3.43, 15.04, 33.55], [8.99, 4.0, 33.54], [10.05, 12.99, 33.44], [1.19, 1.96, 32.09], [7.53, 14.89, 32.02], [1.02, 5.52, 32.0], [1.54, 13.37, 31.86], [7.53, 3.78, 31.78], [7.53, 11.34, 31.78], [8.48, 1.75, 31.7], [9.0, 9.59, 31.56], [2.5, 0.22, 31.54], [8.84, 13.15, 31.47], [10.05, 2.11, 30.1], [1.02, 11.15, 29.99], [6.62, 0.07, 29.95], [8.84, 4.07, 29.93], [0.29, 5.65, 29.92], [0.27, 13.24, 29.84], [3.79, 14.82, 29.73], [1.58, 3.67, 29.72], [1.03, 0.2, 29.68], [10.06, 9.21, 29.7], [8.85, 13.32, 28.15], [7.54, 3.56, 28.16], [9.03, 1.77, 28.11], [3.47, 2.01, 27.95], [7.54, 15.12, 27.87], [2.47, 15.11, 27.84], [1.55, 13.09, 27.8], [1.05, 5.79, 27.81], [7.52, 11.53, 27.64], [6.24, 1.82, 27.58], [10.01, 13.44, 26.22], [4.01, 14.95, 26.01], [8.44, 3.93, 26.1], [1.12, 0.27, 26.09], [9.79, 1.95, 26.02], [9.74, 9.29, 26.3], [1.2, 3.63, 26.01], [8.45, 15.08, 25.84], [9.12, 11.36, 25.96], [9.97, 5.44, 26.04], [3.77, 5.77, 43.47], [2.52, 10.98, 43.3], [3.95, 9.34, 43.42], [8.21, 9.58, 43.22], [2.51, 7.52, 43.13], [7.66, 7.53, 43.05], [6.81, 5.5, 43.18], [6.07, 13.4, 42.94], [2.51, 4.09, 42.93], [1.2, 9.41, 42.88], [5.08, 5.86, 41.71], [9.02, 7.35, 41.42], [3.43, 11.37, 41.42], [6.28, 7.81, 41.44], [4.73, 9.43, 41.35], [4.67, 1.93, 41.37], [6.23, 11.05, 41.18], [3.46, 7.47, 41.19], [3.93, 4.02, 41.2], [5.04, 12.98, 41.07], [6.22, 1.97, 39.72], [7.53, 7.31, 39.61], [6.05, 5.52, 39.64], [1.54, 5.81, 39.46], [2.5, 3.79, 39.39], [2.49, 11.33, 39.38], [8.47, 9.32, 39.33], [3.98, 9.57, 39.19], [2.5, 7.79, 39.18], [3.79, 13.16, 39.08], [5.01, 2.12, 37.74], [6.07, 11.12, 37.63], [6.59, 7.64, 37.63], [3.79, 4.08, 37.58], [5.35, 5.67, 37.49], [5.34, 13.23, 37.49], [3.79, 7.25, 37.41], [6.59, 3.69, 37.36], [1.03, 7.78, 37.35], [5.01, 9.21, 37.25], [8.83, 5.74, 35.9], [7.54, 11.11, 35.83], [3.96, 1.75, 35.81], [3.44, 9.59, 35.67], [7.53, 7.56, 35.59], [2.49, 7.56, 35.59], [1.54, 5.53, 35.51], [6.06, 5.81, 35.37], [7.53, 4.01, 35.35], [6.23, 9.37, 35.28], [5.01, 13.47, 33.93], [3.95, 7.34, 33.83], [3.43, 3.86, 33.82], [1.19, 7.86, 33.77], [4.68, 1.88, 33.68], [4.69, 9.45, 33.68], [6.23, 3.47, 33.6], [8.47, 7.48, 33.55], [3.95, 11.56, 33.54], [5.01, 5.43, 33.44], [6.23, 9.53, 32.09], [2.48, 7.33, 32.02], [6.06, 13.09, 32.0], [6.58, 5.8, 31.86], [2.49, 11.34, 31.78], [2.49, 3.78, 31.78], [3.44, 9.31, 31.7], [3.96, 2.03, 31.56], [7.54, 7.79, 31.54], [3.79, 5.59, 31.47], [5.02, 9.71, 30.14], [6.08, 3.53, 29.99], [1.53, 7.64, 30.05], [3.79, 11.67, 29.94], [5.36, 13.23, 29.86], [5.34, 5.65, 29.91], [8.85, 7.24, 29.87], [6.61, 11.28, 29.71], [6.03, 7.76, 29.8], [5.01, 1.62, 29.63], [3.82, 5.78, 28.29], [2.48, 11.12, 28.19], [3.95, 9.34, 28.23], [8.5, 9.58, 28.11], [2.5, 7.55, 28.03], [7.5, 7.54, 28.06], [6.57, 5.52, 27.93], [6.01, 13.35, 27.68], [2.53, 4.03, 27.7], [1.2, 9.37, 27.69], [4.99, 6.06, 26.4], [9.05, 7.29, 26.54], [3.31, 11.28, 26.07], [6.17, 7.92, 26.44], [4.66, 9.35, 26.16], [4.71, 1.96, 26.12], [6.15, 11.04, 25.96], [3.35, 7.52, 26.03], [4.15, 4.08, 25.94], [4.8, 12.83, 25.92]], "relaxed_positions_A": [[0.0, 2.52, 6.93], [2.52, 0.0, 7.26], [0.0, 2.53, 9.31], [10.08, 15.13, 10.22], [2.51, 2.52, 10.22], [2.52, 0.0, 11.1], [0.0, 2.52, 13.18], [2.52, 0.0, 13.54], [0.0, 2.52, 16.85], [2.52, 0.0, 17.2], [0.0, 2.52, 19.29], [0.03, 0.0, 20.17], [2.52, 2.51, 20.19], [2.53, 0.03, 21.09], [9.99, 2.52, 22.95], [2.46, 0.04, 23.64], [0.0, 7.57, 6.93], [2.52, 5.04, 7.26], [0.0, 7.57, 9.31], [10.08, 5.04, 10.22], [2.51, 7.56, 10.22], [2.52, 5.04, 11.1], [0.0, 7.56, 13.18], [2.52, 5.04, 13.54], [0.0, 7.56, 16.85], [2.52, 5.04, 17.2], [0.0, 7.56, 19.29], [0.02, 5.03, 20.21], [2.54, 7.54, 20.25], [2.56, 5.01, 21.16], [0.06, 7.52, 23.41], [2.67, 4.86, 23.66], [0.0, 12.61, 6.93], [2.52, 10.09, 7.26], [0.0, 12.61, 9.31], [10.08, 10.08, 10.22], [2.51, 12.6, 10.22], [2.52, 10.08, 11.1], [0.0, 12.6, 13.18], [2.52, 10.08, 13.54], [0.0, 12.6, 16.85], [2.52, 10.08, 17.2], [0.0, 12.6, 19.29], [10.07, 10.1, 20.17], [2.51, 12.65, 20.17], [2.5, 10.1, 21.1], [0.09, 12.71, 23.04], [2.46, 10.17, 23.49], [5.05, 2.52, 6.93], [7.56, 0.0, 7.26], [5.05, 2.53, 9.31], [5.04, 15.13, 10.22], [7.56, 2.52, 10.22], [7.56, 0.0, 11.1], [5.04, 2.52, 13.18], [7.56, 0.0, 13.54], [5.04, 2.52, 16.85], [7.56, 0.0, 17.2], [5.04, 2.52, 19.29], [5.02, 0.01, 20.15], [7.57, 2.49, 20.12], [7.58, 15.11, 20.96], [5.1, 2.38, 23.02], [7.55, 15.08, 23.42], [5.05, 7.57, 6.93], [7.56, 5.04, 7.26], [5.05, 7.57, 9.31], [5.04, 5.04, 10.22], [7.56, 7.56, 10.22], [7.56, 5.04, 11.1], [5.04, 7.56, 13.18], [7.56, 5.04, 13.54], [5.04, 7.56, 16.85], [7.56, 5.04, 17.2], [5.04, 7.56, 19.29], [5.04, 5.04, 20.16], [7.55, 7.6, 20.25], [7.57, 5.05, 21.11], [5.09, 7.6, 23.1], [7.45, 4.94, 23.49], [5.05, 12.61, 6.93], [7.56, 10.09, 7.26], [5.05, 12.61, 9.31], [5.04, 10.08, 10.22], [7.56, 12.6, 10.22], [7.56, 10.08, 11.1], [5.04, 12.6, 13.18], [7.56, 10.08, 13.54], [5.04, 12.6, 16.85], [7.56, 10.08, 17.2], [5.04, 12.6, 19.29], [5.05, 10.09, 20.19], [7.57, 12.62, 20.12], [7.58, 10.13, 21.14], [5.01, 12.69, 22.91], [7.51, 10.35, 23.66], [8.8, 13.32, 43.47], [7.56, 3.41, 43.31], [8.99, 1.77, 43.42], [3.16, 2.01, 43.23], [7.55, 15.07, 43.14], [2.61, 15.08, 43.06], [1.77, 13.06, 43.19], [1.02, 5.82, 42.95], [7.54, 11.64, 42.94], [6.24, 1.84, 42.88], [0.04, 13.42, 41.72], [3.97, 14.91, 41.43], [8.47, 3.8, 41.43], [1.23, 0.24, 41.45], [9.77, 1.86, 41.35], [9.71, 9.48, 41.38], [1.18, 3.48, 41.19], [8.49, 15.03, 41.2], [8.97, 11.58, 41.21], [-0.0, 5.41, 41.08], [1.17, 9.52, 39.73], [2.48, 14.87, 39.62], [1.01, 13.07, 39.65], [6.58, 13.36, 39.47], [7.54, 11.34, 39.4], [7.53, 3.75, 39.39], [3.42, 1.74, 39.34], [9.01, 2.0, 39.2], [7.54, 0.22, 39.19], [8.82, 5.58, 39.09], [10.05, 9.68, 37.75], [1.03, 3.54, 37.64], [1.54, 0.06, 37.64], [8.83, 11.64, 37.58], [0.3, 13.22, 37.5], [0.29, 5.66, 37.5], [8.83, 14.8, 37.42], [1.54, 11.25, 37.37], [6.06, 0.2, 37.36], [10.05, 1.64, 37.25], [3.78, 13.3, 35.91], [2.49, 3.54, 35.84], [9.0, 9.3, 35.82], [8.48, 2.01, 35.68], [2.49, 15.11, 35.6], [7.53, 15.11, 35.6], [6.57, 13.08, 35.52], [1.01, 13.36, 35.38], [2.48, 11.56, 35.36], [1.18, 1.8, 35.29], [10.05, 5.9, 33.94], [8.99, 14.89, 33.83], [8.47, 11.41, 33.83], [6.22, 0.29, 33.77], [9.71, 9.44, 33.69], [9.72, 1.87, 33.69], [1.18, 11.02, 33.61], [3.42, 15.03, 33.56], [8.98, 3.99, 33.55], [10.05, 12.98, 33.45], [1.18, 1.95, 32.1], [7.52, 14.88, 32.03], [1.01, 5.51, 32.01], [1.53, 13.36, 31.87], [7.52, 3.77, 31.79], [7.53, 11.33, 31.79], [8.48, 1.74, 31.71], [9.0, 9.58, 31.57], [2.49, 0.21, 31.55], [8.83, 13.14, 31.48], [10.05, 2.11, 30.11], [1.02, 11.13, 30.02], [6.6, 0.07, 29.99], [8.83, 4.06, 29.95], [0.29, 5.64, 29.91], [0.28, 13.24, 29.85], [3.78, 14.81, 29.78], [1.57, 3.66, 29.74], [1.03, 0.2, 29.71], [10.05, 9.19, 29.7], [8.84, 13.31, 28.19], [7.53, 3.55, 28.19], [9.01, 1.75, 28.15], [3.47, 2.0, 27.99], [7.53, 15.11, 27.89], [2.47, 15.1, 27.86], [1.53, 13.08, 27.84], [1.06, 5.76, 27.83], [7.52, 11.53, 27.66], [6.23, 1.81, 27.61], [10.0, 13.44, 26.26], [4.0, 14.94, 26.08], [8.46, 3.93, 26.18], [1.11, 0.27, 26.14], [9.77, 1.93, 26.06], [9.71, 9.28, 26.31], [1.2, 3.58, 26.08], [8.45, 15.06, 25.88], [9.11, 11.36, 26.03], [9.99, 5.42, 26.04], [3.76, 5.76, 43.47], [2.52, 10.97, 43.31], [3.94, 9.33, 43.42], [8.2, 9.57, 43.23], [2.5, 7.51, 43.14], [7.65, 7.52, 43.06], [6.81, 5.49, 43.19], [6.07, 13.39, 42.95], [2.5, 4.08, 42.94], [1.2, 9.4, 42.88], [5.08, 5.85, 41.72], [9.01, 7.34, 41.43], [3.43, 11.36, 41.43], [6.27, 7.8, 41.45], [4.72, 9.42, 41.35], [4.67, 1.92, 41.38], [6.22, 11.04, 41.19], [3.45, 7.46, 41.2], [3.93, 4.01, 41.21], [5.04, 12.97, 41.08], [6.21, 1.96, 39.73], [7.52, 7.3, 39.62], [6.05, 5.51, 39.65], [1.54, 5.8, 39.47], [2.5, 3.78, 39.4], [2.49, 11.32, 39.39], [8.47, 9.31, 39.34], [3.97, 9.56, 39.2], [2.5, 7.78, 39.19], [3.78, 13.15, 39.09], [5.0, 2.11, 37.75], [6.07, 11.11, 37.64], [6.58, 7.63, 37.64], [3.79, 4.07, 37.58], [5.34, 5.66, 37.5], [5.33, 13.22, 37.5], [3.79, 7.24, 37.42], [6.58, 3.68, 37.37], [1.02, 7.77, 37.36], [5.0, 9.2, 37.25], [8.83, 5.73, 35.91], [7.53, 11.1, 35.84], [3.96, 1.74, 35.82], [3.44, 9.58, 35.68], [7.53, 7.55, 35.6], [2.48, 7.55, 35.6], [1.53, 5.52, 35.52], [6.05, 5.8, 35.38], [7.52, 4.0, 35.36], [6.22, 9.36, 35.29], [5.01, 13.46, 33.94], [3.94, 7.33, 33.83], [3.43, 3.85, 33.83], [1.18, 7.85, 33.77], [4.67, 1.87, 33.69], [4.68, 9.44, 33.69], [6.22, 3.46, 33.61], [8.47, 7.47, 33.56], [3.94, 11.55, 33.55], [5.0, 5.42, 33.45], [6.22, 9.52, 32.1], [2.48, 7.32, 32.03], [6.05, 13.08, 32.01], [6.57, 5.79, 31.87], [2.48, 11.33, 31.79], [2.48, 3.77, 31.79], [3.44, 9.3, 31.71], [3.96, 2.02, 31.57], [7.53, 7.78, 31.55], [3.79, 5.58, 31.48], [5.01, 9.7, 30.14], [6.07, 3.52, 30.02], [1.52, 7.64, 30.06], [3.78, 11.65, 29.95], [5.35, 13.22, 29.87], [5.34, 5.64, 29.92], [8.85, 7.23, 29.9], [6.6, 11.25, 29.73], [6.02, 7.75, 29.83], [5.01, 1.61, 29.64], [3.82, 5.79, 28.31], [2.46, 11.11, 28.21], [3.93, 9.32, 28.24], [8.5, 9.57, 28.13], [2.48, 7.54, 28.03], [7.5, 7.52, 28.08], [6.56, 5.51, 27.96], [6.02, 13.34, 27.72], [2.54, 4.02, 27.72], [1.19, 9.36, 27.7], [4.99, 6.04, 26.44], [9.09, 7.25, 26.63], [3.32, 11.29, 26.12], [6.16, 7.92, 26.46], [4.65, 9.34, 26.17], [4.7, 1.94, 26.15], [6.14, 11.03, 26.01], [3.35, 7.48, 26.04], [4.13, 4.06, 26.0], [4.8, 12.82, 25.94]], "largest_force_eV_per_A": 0.06}, "run_times": ["structure search with the learned potential PET-MAD and D3 (296 atoms): 703 s on 16 vCPUs (AMD EPYC).", "r²SCAN+rVV10 potentials and edges of a bulk crystal in our DFT code, 2 runs (8 to 40 atoms): 6 to 9 s each on 16 vCPUs (AMD EPYC).", "HSE06 band edges of a bulk crystal in our DFT code (8 atoms): 8 s on 16 vCPUs (AMD EPYC).", "HSE06 band edges of a bulk crystal in our DFT code (40 atoms): 116 s on 60 vCPUs (AMD EPYC).", "r²SCAN+rVV10 relaxation of a slab in our DFT code, 5 runs (96 to 296 atoms): 152 to 4,630 s each on 16 vCPUs (AMD EPYC, Intel Xeon).", "r²SCAN+rVV10 single point of a slab in our DFT code, 5 runs (96 to 296 atoms): 67 to 983 s each on 16 vCPUs (AMD EPYC, Intel Xeon)."]}